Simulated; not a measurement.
{"formula": "AlB12H12", "space_group": "P-1", "property": "orbital make-up of the electronic states", "method": {"name": "r²SCAN+rVV10, with Löwdin's projections of the states", "program": "our DFT code", "known_error": "In our tests on 61 crystals, our DFT code and VASP agreed within 0.05 eV on a centre and 1 point on a share nine times in ten, but another choice of orbitals often changes a share by 10 to 60% of itself, and typically moves a centre by 0.1 eV, or by 0.3 for an early metal's d and 0.7 for a metal's p."}, "notes": ["Our DFT code projects the states on free atoms' orbitals, made orthogonal by Löwdin's method, and our own script averages over energy, so counts and shares are approximate.", "A shell's centre is the mean energy of the middle 80% of its filled states, over all its element's atoms, and its marks are the means around their 10% and 90% points. Its count includes its share of the bonds, so a formally empty shell has one too.", "Energies are from the valence-band top, and states are counted down to −12 eV, or −17 for Al 3p and B 2p. A shell may have gaps between its marks, so its centre is a mean and needn't be a level. Weight in a distant band can pull a mark far out, and the centre too.", "The shares of the highest filled and the lowest empty state are means over any states that are degenerate with them. Those within 0.3 eV can differ, since a flatter band nearby can outweigh that state.", "The remaining notes are on the crystal's structure and ground state.", "r²SCAN+rVV10 can choose the wrong magnetic order, or give one to a crystal that really has none."], "caution": "The crystal's structure or ground state is in some doubt; see the notes after the results.", "values": {"filled_shells": {"Al 3p": {"electrons_per_atom": 1.1, "centre_eV": -5.81, "lower_mark_eV": -11.6, "upper_mark_eV": -0.1}, "B 2p": {"electrons_per_atom": 2.4, "centre_eV": -5.04, "lower_mark_eV": -10.8, "upper_mark_eV": -2.6}, "H 1s": {"electrons_per_atom": 0.9, "centre_eV": -5.0, "lower_mark_eV": -8.4, "upper_mark_eV": -2.7}}, "shares_within_0.3_eV_of_the_valence_band_top_percent": {"Al 3p": 21, "B 2p": 19, "H 1s": 5, "the rest": 55}, "shares_within_0.3_eV_of_the_conduction_band_bottom_percent": {"B 2p": 17, "Al 3p": 11, "H 1s": 4, "the rest": 68}, "shares_of_the_highest_filled_state_percent": {"Al 3p": 23, "B 2p": 18, "H 1s": 5, "the rest": 54}, "shares_of_the_lowest_empty_state_percent": {"B 2p": 15, "Al 3p": 11, "H 1s": 4, "the rest": 69}}, "structure": {"cell": {"a": 6.556, "b": 6.985, "c": 10.776, "alpha": 88.06, "beta": 88.62, "gamma": 65.98}, "sites": [["Al", "2i", 0.2294, 0.0482, 0.2536], ["B", "2i", 0.0094, 0.6001, 0.1796], ["B", "2i", 0.0501, 0.0562, 0.6643], ["B", "2i", 0.0686, 0.8231, 0.196], ["B", "2i", 0.0673, 0.6655, 0.33], ["B", "2i", 0.1432, 0.1599, 0.9055], ["B", "2i", 0.1557, 0.4122, 0.6893], ["B", "2i", 0.1823, 0.9431, 0.8087], ["B", "2i", 0.191, 0.1975, 0.5913], ["B", "2i", 0.284, 0.3061, 0.835], ["B", "2i", 0.3415, 0.9551, 0.6758], ["B", "2i", 0.3979, 0.0276, 0.8258], ["B", "2i", 0.4036, 0.1787, 0.6932], ["H", "2i", 0.0355, 0.0344, 0.3966], ["H", "2i", 0.1233, 0.1461, 0.0149], ["H", "2i", 0.1555, 0.571, 0.6457], ["H", "2i", 0.1359, 0.4504, 0.1268], ["H", "2i", 0.1867, 0.7809, 0.8496], ["H", "2i", 0.2101, 0.21, 0.4815], ["H", "2i", 0.2342, 0.5634, 0.3841], ["H", "2i", 0.2436, 0.8229, 0.1522], ["H", "2i", 0.3735, 0.3892, 0.8947], ["H", "2i", 0.4248, 0.8158, 0.3521], ["H", "2i", 0.4355, 0.0828, 0.1173], ["H", "2i", 0.5341, 0.1992, 0.3737]], "relaxed_in": "r²SCAN+rVV10", "starting_structure": "a guess, made by putting other elements into another crystal's structure, and relaxing or resizing it with learned potentials"}, "ground_state": {"method": "r²SCAN+rVV10", "program": "our DFT code", "energy_above_hull_meV_per_atom": 0, "magnetic_order": "antiferromagnetic", "kind_of_order_is_decided_in_this_method": false}, "notes_on_the_results": {"notes": ["The rest of the states lies in shells that aren't named, such as most elements' outer s, or in no orbital, as between the atoms. At the valence-band top and conduction-band bottom it is so large that the named shells are a poor description.", "The remaining notes are on the crystal's structure and ground state.", "Started from a learned potential's guess instead, DFT relaxes the crystal into another form, with space group P-1 and 8.76 Å³ per atom, which is 27 meV per atom lower, and which the energy above the hull doesn't count.", "Where a spin is spread over several atoms, as here, the gap in r²SCAN+rVV10 was typically about half of HSE06's in our tests."]}, "run_times": {"this_property": ["Our DFT code, r²SCAN+rVV10 single point with density of states (100 atoms, 36 k-points, 288-point k-mesh for the density of states, spin-polarised): 8.7 min on 16 vCPUs (AMD EPYC)."]}}